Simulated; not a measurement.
{"subject": "Diffusion of O along the coincidence interface of Rh(111) with N-terminated WC-type TaN(0001)", "series": ["Solutes and the host's own atoms diffusing along the coincidence interface of Rh(111) with N-terminated WC-type TaN(0001), in which the moving element changes", "Diffusion of O along interfaces of Rh (fcc), in which the liner or cap changes"], "method": "Plane-wave PAW r²SCAN, at a cutoff of 540 eV, with no spin–orbit coupling, zero-point energy, tunnelling or entropy. The periodic cell has 187 sites and one defect, 10.7 Å from its images. Its size is fixed, as are the atoms at its second interface, 12.8 Å away through the Rh and 9.9 Å on the other side. The perfect crystal's cell has 108 sites, and meshes that are about as dense. A learned potential proposed the defect's forms and the hops between them, some of several atoms at once, from 4.5 Å into the Rh, where heights are negative, to 1.0 Å beyond the interface. The guest wasn't tried on the sites of the TaN or inside that, where it may lie lower. An optimiser of ours then relaxed on r²SCAN's forces the forms that might be lowest, and the forms and saddles of the lowest routes, aiming at 0.03 eV/Å, on 4 k-points and with a Gaussian smearing of 0.25 eV. Those runs had no spin. Hops in which atoms pass from site to site in a ring round the cell were left out. Each relaxed hop was traced from end to end, in steps that move no atom by more than about 1 Å, so a short one may have no points but its ends and its top. No frequencies were calculated. Each energy is a single point on 25 k-points, with a search for lower electronic states, extrapolated from a smearing of 0.15 eV. There the program solves a few k-points and interpolates to the rest, and the search's trials take a coarser mesh. The other methods are such single points on r²SCAN's deciding structures, on 25 k-points, scaled to their own volume of Rh: PBEsol (510 eV, lengths × 0.9943) and RPBE (510 eV, lengths × 1.0142). Lengths, charges and moments are r²SCAN's. A route is a chain of hops that carries O on without end, at least partly along the named direction, and its migration barrier is its highest point over that defect's lowest form. Each activation energy counts from the lowest state in its own cell, so where the interface binds the mover it can have a higher one than the crystal and still carry more. An activation energy adds the cost of forming that defect from the lowest state of O in the same cell, with the host's atoms taken from or given to the perfect crystal. O was made to travel only as an interstitial.", "known_errors": "In random cases without a gap, a second search, twice as hard and on another potential, changed the easiest direction's value by 0.03 eV on average (2% of the mean value), and by over 0.1 eV in 4 of 32, and the other direction's by 0.02 eV on average (1% of the mean value), and by over 0.1 eV in 3 of 32. In tests, mostly of metals' grain boundaries, a new search in a cell of about twice the area changed the easiest direction's value by 0.15 eV on average (8% of the mean value), and by over 0.1 eV in 7 of 12, and the other direction's by 0.13 eV on average (6% of the mean value), and by over 0.1 eV in 3 of 11. One ordered boundary or interface at 0 K isn't a real one, which is more disordered and has many routes.", "lab_check": "This sort missed its lab check, of activation energies along wires' interfaces. Differences between liners or caps were off by 0.39 eV, or 128% of their measured size. Real liners and caps are often amorphous, and ours are crystals.", "clean_interface": {"method": "r²SCAN", "surface_cells_of_wire_and_partner": [16, 13], "angle_between_their_shortest_lattice_vectors_deg": 13.9, "wire_strain_percent": 0, "partner_principal_strains_percent": [1.5, 1.5], "wire_thickness_A": 12.8, "partner_thickness_A": 10.0, "wire_atoms_in_a_full_layer": 16, "wire_atoms_added_at_the_interface": 0, "wires_outer_layers": [{"atoms": 16, "spacing_from_the_partners_first_layer_A": 1.81}], "pairs_across_the_interface": {"Rh-N": {"shortest_A": 1.97, "within_2.56_A": {"pairs_per_nm2": 19.0, "mean_A": 2.11}}, "Rh-Ta": {"shortest_A": 2.96, "within_3.74_A": {"pairs_per_nm2": 33.0, "mean_A": 3.38}}}, "work_of_parting_one_layer_within_the_wire_J_m2": 4.37, "found_by": "learned potentials' searches over translations and the number of the wire's atoms, with the lowest forms relaxed in r²SCAN. The orientation and termination were chosen, and the interface was kept sharp."}, "in_the_perfect_crystal": [{"defect": "O on a site", "searched": {"PET-MAD": {"starts": 5, "forms": 1}, "r²SCAN": {"forms": 1}}, "forms": [{"form": "A", "O": {"neighbours_A": {"Rh": [1.97, 1.97, 1.97]}, "next_atom_beyond_those_A": 2.9, "Voronoi_volume_A3": 12.9, "from_the_nearest_Rh_site_A": 1.05, "Bader_charge_e": -0.8}, "over_the_lowest_form_eV": {"r²SCAN": 0.0}}], "lowest_form_over_the_lowest_state_of_O_here_eV": {"r²SCAN": 0.28, "PBEsol": 0.25, "RPBE": 0.17}}, {"defect": "O as an interstitial", "searched": {"PET-MAD": {"starts": 23, "forms": 2, "paths": 8}, "r²SCAN": {"forms": 2, "paths": 1}}, "forms": [{"form": "A", "O": {"neighbours_A": {"Rh": [1.91, 1.91, 1.91, 1.91]}, "next_atom_beyond_those_A": 3.17, "Voronoi_volume_A3": 10.2, "Bader_charge_e": -0.87}, "over_the_lowest_form_eV": {"r²SCAN": 0.0}}, {"form": "B", "O": {"neighbours_A": {"Rh": [2.05, 2.05, 2.05, 2.05, 2.05, 2.05]}, "next_atom_beyond_those_A": 3.33, "Voronoi_volume_A3": 8.6, "Bader_charge_e": -0.92}, "over_the_lowest_form_eV": {"r²SCAN": 0.99}}], "lowest_form_over_the_lowest_state_of_O_here_eV": {"r²SCAN": 0.0, "PBEsol": 0.0, "RPBE": 0.0}, "main_hops": [{"hop": 1, "between_forms": ["A", "B"], "atoms_that_move_A": [["O", 1.64]], "O_at_the_top": {"neighbours_A": {"Rh": [1.88, 1.88, 1.88]}, "next_atom_beyond_those_A": 2.52, "Voronoi_volume_A3": 9.6, "Bader_charge_e": -0.89}, "top_over_its_two_ends_eV": {"r²SCAN": [1.53, 0.53]}, "top_over_the_lowest_form_eV": {"r²SCAN": 1.53}}], "lowest_route_in_any_direction": {"hops_in_a_repeat": 2, "repeat_A": 2.69, "highest_hop": 1, "migration_barrier_eV": {"r²SCAN": 1.53, "PBEsol": 1.48, "RPBE": 1.33}}}], "at_the_interface": [{"defect": "O on a site", "searched": {"PET-MAD": {"starts": 28, "forms": 16}, "r²SCAN": {"forms": 3}}, "forms": [{"form": "A", "O": {"height_A": -1.92, "neighbours_A": {"Rh": [1.97, 1.97, 1.98]}, "next_atom_beyond_those_A": 2.86, "Voronoi_volume_A3": 12.7, "from_the_nearest_Rh_site_A": 0.99, "Bader_charge_e": -0.81}, "over_the_lowest_form_eV": {"r²SCAN": 0.0}}], "lowest_form_over_the_lowest_state_of_O_here_eV": {"r²SCAN": 0.0, "PBEsol": 0.0, "RPBE": 0.0}}, {"defect": "O as an interstitial", "searched": {"PET-MAD": {"starts": 168, "forms": 58, "paths": 660}, "r²SCAN": {"forms": 10, "paths": 9, "further_tops_looked_at": 4}}, "forms": [{"form": "A", "O": {"height_A": -2.44, "neighbours_A": {"Rh": [1.91, 1.92, 1.93, 1.93]}, "next_atom_beyond_those_A": 3.02, "Voronoi_volume_A3": 10.3, "Bader_charge_e": -0.88}, "over_the_lowest_form_eV": {"r²SCAN": 0.0}}, {"form": "B", "O": {"height_A": -2.45, "neighbours_A": {"Rh": [1.9, 1.91, 1.92, 1.92]}, "next_atom_beyond_those_A": 3.02, "Voronoi_volume_A3": 10.3, "Bader_charge_e": -0.88}, "over_the_lowest_form_eV": {"r²SCAN": 0.06}}, {"form": "C", "O": {"height_A": -1.34, "neighbours_A": {"Rh": [1.92, 1.94, 1.95, 1.96]}, "next_atom_beyond_those_A": 2.77, "Voronoi_volume_A3": 10.4, "Bader_charge_e": -0.87}, "over_the_lowest_form_eV": {"r²SCAN": 0.48}}, {"form": "D", "O": {"height_A": -1.57, "neighbours_A": {"Rh": [1.96, 2.08, 2.1, 2.12, 2.12]}, "next_atom_beyond_those_A": 2.7, "Voronoi_volume_A3": 9.9, "Bader_charge_e": -0.92}, "atoms_between_sites": ["O", "Rh"], "host_atoms_well_off_their_sites": 1, "over_the_lowest_form_eV": {"r²SCAN": 0.59}}, {"form": "E", "O": {"height_A": -1.56, "neighbours_A": {"Rh": [1.95, 2.05, 2.1, 2.12, 2.15]}, "next_atom_beyond_those_A": 2.76, "Voronoi_volume_A3": 10.0, "Bader_charge_e": -0.92}, "atoms_between_sites": ["O", "Rh"], "host_atoms_well_off_their_sites": 1, "over_the_lowest_form_eV": {"r²SCAN": 0.59}}, {"form": "F", "O": {"height_A": -1.83, "neighbours_A": {"Rh": [1.95, 1.99, 2.02, 2.07, 2.25, 2.48]}, "next_atom_beyond_those_A": 2.8, "Voronoi_volume_A3": 9.3, "Bader_charge_e": -0.93}, "over_the_lowest_form_eV": {"r²SCAN": 0.92}}], "lowest_form_over_the_lowest_state_of_O_here_eV": {"r²SCAN": 0.92, "PBEsol": 1.05, "RPBE": 1.03}, "main_hops": [{"hop": 1, "between_forms": ["E", "E"], "atoms_that_move_A": [["O", 1.07], ["Rh", 1.0], ["Rh", 0.9]], "O_at_the_top": {"height_A": -1.35, "neighbours_A": {"Rh": [1.92, 1.98, 2.04, 2.04]}, "next_atom_beyond_those_A": 2.62, "Voronoi_volume_A3": 9.9, "Bader_charge_e": -0.89}, "top_over_its_two_ends_eV": {"r²SCAN": [0.32, 0.32]}, "top_over_the_lowest_form_eV": {"r²SCAN": 0.91}}, {"hop": 2, "between_forms": ["A", "F"], "atoms_that_move_A": [["O", 1.31]], "O_at_the_top": {"height_A": -2.04, "neighbours_A": {"Rh": [1.9, 1.9, 1.93]}, "next_atom_beyond_those_A": 2.29, "Voronoi_volume_A3": 9.8, "Bader_charge_e": -0.91}, "top_over_its_two_ends_eV": {"r²SCAN": [1.1, 0.18]}, "top_over_the_lowest_form_eV": {"r²SCAN": 1.1}}, {"hop": 3, "between_forms": ["D", "A"], "atoms_that_move_A": [["O", 2.11], ["Rh", 0.93]], "O_at_the_top": {"height_A": -1.91, "neighbours_A": {"Rh": [1.92, 1.93, 1.99, 2.06, 2.39, 2.48]}, "next_atom_beyond_those_A": 2.89, "Voronoi_volume_A3": 9.3, "Bader_charge_e": -0.9}, "top_over_its_two_ends_eV": {"r²SCAN": [0.75, 1.34]}, "top_over_the_lowest_form_eV": {"r²SCAN": 1.34}}, {"hop": 4, "between_forms": ["F", "C"], "atoms_that_move_A": [["O", 2.09]], "O_at_the_top": {"height_A": -1.45, "neighbours_A": {"Rh": [1.89, 1.93, 1.95]}, "next_atom_beyond_those_A": 2.3, "Voronoi_volume_A3": 9.8, "Bader_charge_e": -0.9}, "top_over_its_two_ends_eV": {"r²SCAN": [0.43, 0.87]}, "top_over_the_lowest_form_eV": {"r²SCAN": 1.35}}], "lowest_route_along_[-101]": {"hops_in_a_repeat": 12, "repeat_A": {"[-101]": 5.37, "[1-21]": 9.31}, "highest_hop": 4, "migration_barrier_eV": {"r²SCAN": 1.35, "PBEsol": 1.4, "RPBE": 1.23}}, "lowest_route_along_[1-21]": {"hops_in_a_repeat": 12, "repeat_A": {"[-101]": 5.37, "[1-21]": 9.31}, "highest_hop": 4, "migration_barrier_eV": {"r²SCAN": 1.35, "PBEsol": 1.4, "RPBE": 1.23}}}], "result": {"in the perfect crystal": {"carried_in_r²SCAN_by": "O as an interstitial", "activation_energy_eV": {"r²SCAN": 1.53, "PBEsol": 1.48, "RPBE": 1.33}}, "along [-101]": {"carried_in_r²SCAN_by": "O as an interstitial", "activation_energy_eV": {"r²SCAN": 2.27, "PBEsol": 2.45, "RPBE": 2.25}}, "along [1-21]": {"carried_in_r²SCAN_by": "O as an interstitial", "activation_energy_eV": {"r²SCAN": 2.27, "PBEsol": 2.45, "RPBE": 2.25}}, "segregation_energy_eV_negative_if_bound": {"r²SCAN": -1.37, "PBEsol": -1.46, "RPBE": -1.51}, "easiest_top_over_the_lowest_state_in_the_perfect_crystal_eV": {"r²SCAN": 0.9, "PBEsol": 0.99, "RPBE": 0.75}, "easiest_direction_less_the_perfect_crystal_eV": {"r²SCAN": 0.75, "PBEsol": 0.97, "RPBE": 0.92}, "agreement": "The methods agree on the sign. In r²SCAN, PBEsol and RPBE the activation energy is higher along the interface. They span 0.22 eV, or 23% of the largest.", "with_the_segregation_energy_counted": {"about": "That difference plus the segregation energy is the change in the activation energy of the flux of O, while it's dilute and in equilibrium with the perfect crystal. A strongly bound one soon fills its sites, and then gains less.", "easiest_direction_less_the_perfect_crystal_eV": {"r²SCAN": -0.62, "PBEsol": -0.49, "RPBE": -0.59}, "agreement": "The methods agree on the sign. In r²SCAN, PBEsol and RPBE that flux has a lower activation energy along the interface. They span 0.13 eV, or 21% of the largest."}, "log10_rates": {"about": "The common logarithm of (kT/h) exp(−E/kT), per second, with that activation energy as E. The prefactor is assumed, and entropies and correlation are left out, so it may be off by a few powers of ten.", "at_100_C": {"easiest direction": {"r²SCAN": -17.8, "PBEsol": -20.2, "RPBE": -17.5, "spread": 2.7}, "perfect crystal": {"r²SCAN": -7.8, "PBEsol": -7.1, "RPBE": -5.1, "spread": 2.7}}, "at_400_C": {"easiest direction": {"r²SCAN": -3.8, "PBEsol": -5.2, "RPBE": -3.7, "spread": 1.5}, "perfect crystal": {"r²SCAN": 1.7, "PBEsol": 2.1, "RPBE": 3.2, "spread": 1.5}}}}, "structures": {"of": "O as an interstitial, at the interface, relaxed in r²SCAN", "cell_A": [[10.7495, 0.0, 0.0], [-5.3747, 9.3093, 0.0], [-5.3747, 3.1031, 22.7178]], "interface_at_z_A": 11.36, "symbols": "Rh Rh Rh Rh Rh Rh Rh Rh Rh Rh Rh Rh Rh Rh Rh Rh Ta Ta Ta Ta Ta Ta Ta Ta Ta Ta Ta Ta Ta N N N N N N N N N N N N N Rh Rh Rh Rh Rh Rh Rh Rh Rh Rh Rh Rh Rh Rh Rh Rh Rh Rh Rh Rh Rh Rh Rh Rh Rh Rh Rh Rh Rh Rh Rh Rh Rh Rh Rh Rh Rh Rh Rh Rh Rh Rh Rh Rh Rh Rh Rh Rh Rh Rh Rh Rh Rh Rh Rh Rh Rh Rh Rh Rh Rh Rh Rh Rh Rh Rh Rh Rh Rh Rh Rh Rh Rh Rh Rh Rh Rh Rh Rh Rh N N N N N N N N N N N N N Ta Ta Ta Ta Ta Ta Ta Ta Ta Ta Ta Ta Ta N N N N N N N N N N N N N Ta Ta Ta Ta Ta Ta Ta Ta Ta Ta Ta Ta Ta N N N N N N N N N N N N N O", "lowest_form_A": [[-10.26, 12.28, 22.18], [-6.22, 5.25, 22.24], [-7.64, 7.53, 22.23], [-9.04, 9.9, 22.18], [-7.67, 12.32, 22.11], [-3.53, 5.37, 22.23], [-4.96, 7.64, 22.28], [-6.4, 9.91, 22.24], [-5.09, 12.29, 22.23], [-0.87, 5.41, 22.23], [-2.27, 7.74, 22.24], [-3.72, 10.01, 22.23], [-2.29, 12.26, 22.11], [1.81, 5.2, 22.23], [0.44, 7.64, 22.11], [-0.96, 10.03, 22.18], [-6.62, 8.13, 19.21], [-4.56, 5.95, 19.21], [-3.71, 8.82, 19.21], [-2.48, 3.8, 19.22], [-1.65, 6.66, 19.21], [-0.82, 9.54, 19.24], [-5.77, 10.99, 19.21], [0.41, 4.53, 19.25], [1.22, 7.4, 19.22], [-8.69, 10.27, 19.24], [-2.89, 11.7, 19.22], [3.28, 5.26, 19.21], [5.36, 3.09, 19.24], [-4.96, 7.64, 20.31], [-2.95, 5.47, 20.34], [-2.09, 8.3, 20.35], [-0.82, 3.29, 20.44], [-0.05, 6.22, 20.44], [0.83, 9.04, 20.45], [-4.1, 10.46, 20.34], [2.1, 4.08, 20.44], [2.9, 6.97, 20.34], [-6.98, 9.79, 20.35], [-1.27, 11.22, 20.45], [-5.83, 4.81, 20.35], [-9.08, 11.95, 20.45], [-3.61, 8.42, 1.64], [0.44, 1.44, 1.68], [-0.92, 3.75, 1.69], [-2.3, 6.06, 1.66], [-0.96, 8.41, 1.67], [3.12, 1.46, 1.67], [1.76, 3.78, 1.7], [0.39, 6.09, 1.69], [1.73, 8.43, 1.67], [5.78, 1.44, 1.69], [4.44, 3.79, 1.68], [3.08, 6.12, 1.68], [4.43, 8.44, 1.65], [8.49, 1.42, 1.68], [7.13, 3.74, 1.66], [5.76, 6.08, 1.64], [-2.29, 7.65, 3.83], [1.75, 0.66, 3.85], [0.4, 2.99, 3.87], [-0.96, 5.33, 3.85], [0.41, 7.66, 3.86], [4.44, 0.67, 3.85], [3.1, 3.0, 3.86], [1.75, 5.33, 3.86], [3.1, 7.66, 3.86], [7.12, 0.67, 3.86], [5.79, 3.0, 3.85], [4.45, 5.33, 3.84], [-4.97, 7.66, 3.84], [-0.94, 0.66, 3.85], [-2.29, 2.99, 3.86], [-3.62, 5.33, 3.84], [-0.94, 6.88, 6.03], [-2.28, 9.18, 6.02], [1.75, 2.22, 6.03], [0.38, 4.57, 6.01], [1.74, 6.9, 6.04], [0.41, 9.22, 6.08], [4.44, 2.22, 6.06], [3.09, 4.56, 6.03], [4.42, 6.89, 6.04], [3.09, 9.22, 6.06], [7.12, 2.23, 6.08], [5.8, 4.56, 6.01], [-3.63, 6.87, 6.02], [-4.97, 9.21, 6.04], [-0.94, 2.23, 6.05], [-2.29, 4.55, 6.04], [0.41, 6.16, 8.22], [-0.9, 8.43, 8.26], [3.08, 1.23, 8.18], [1.56, 3.86, 8.15], [3.12, 6.11, 8.22], [1.77, 8.45, 8.27], [5.79, 1.45, 8.26], [4.62, 3.87, 8.18], [5.8, 6.14, 8.22], [4.43, 8.44, 8.23], [8.44, 1.47, 8.27], [7.16, 3.81, 8.26], [-2.28, 6.15, 8.23], [-3.65, 8.4, 8.22], [0.35, 1.44, 8.23], [-1.0, 3.82, 8.24], [1.76, 5.3, 10.32], [0.48, 7.68, 10.52], [-0.99, 10.07, 10.52], [2.9, 3.01, 10.84], [4.47, 5.28, 10.44], [3.13, 7.58, 10.44], [1.72, 9.97, 10.49], [5.84, 3.04, 10.48], [-3.57, 5.42, 10.44], [-4.97, 7.66, 10.38], [-6.4, 9.98, 10.42], [-2.31, 3.11, 10.53], [-0.88, 5.48, 10.42], [-2.28, 7.76, 10.41], [-3.75, 10.0, 10.44], [0.25, 3.04, 10.42], [-4.96, 7.63, 12.35], [-2.94, 5.47, 12.31], [-2.11, 8.29, 12.31], [-0.81, 3.27, 12.23], [-0.06, 6.18, 12.24], [0.83, 9.03, 12.2], [-4.11, 10.44, 12.34], [2.11, 4.03, 12.34], [2.91, 6.94, 12.31], [-6.97, 9.77, 12.3], [4.12, 1.88, 12.26], [4.94, 4.81, 12.31], [7.04, 2.61, 12.19], [-6.63, 8.12, 13.45], [-4.56, 5.94, 13.45], [-3.7, 8.81, 13.46], [-2.48, 3.78, 13.43], [-1.65, 6.64, 13.45], [-0.82, 9.52, 13.42], [-5.77, 10.98, 13.45], [0.41, 4.52, 13.43], [1.22, 7.38, 13.43], [2.07, 10.26, 13.42], [2.49, 2.37, 13.5], [3.29, 5.25, 13.48], [5.37, 3.08, 13.43], [-4.96, 7.63, 14.94], [-2.9, 5.45, 14.93], [-2.06, 8.34, 14.94], [-0.82, 3.33, 14.92], [-0.01, 6.18, 14.93], [0.82, 9.06, 14.91], [-4.12, 10.5, 14.95], [2.06, 4.05, 14.96], [2.87, 6.92, 14.94], [-7.04, 9.78, 14.93], [-1.23, 11.21, 14.93], [4.96, 4.75, 14.94], [-3.72, 2.6, 14.91], [-6.62, 8.11, 16.33], [-4.55, 5.95, 16.33], [-3.72, 8.82, 16.34], [-2.48, 3.8, 16.33], [-1.66, 6.66, 16.33], [-0.82, 9.54, 16.34], [-5.79, 10.97, 16.34], [0.41, 4.53, 16.34], [1.23, 7.39, 16.33], [2.06, 10.25, 16.33], [2.48, 2.38, 16.35], [3.3, 5.24, 16.34], [5.38, 3.09, 16.34], [-4.96, 7.63, 17.72], [-2.9, 5.46, 17.72], [-2.06, 8.34, 17.73], [-0.82, 3.33, 17.74], [-0.01, 6.19, 17.74], [0.82, 9.06, 17.75], [-4.12, 10.5, 17.73], [2.06, 4.06, 17.75], [2.88, 6.93, 17.73], [-7.04, 9.79, 17.73], [-1.23, 11.21, 17.76], [4.96, 4.76, 17.73], [-3.72, 2.61, 17.75], [3.09, 2.98, 8.92]], "top_of_the_easiest_route_A": [[-10.26, 12.28, 22.18], [-6.22, 5.25, 22.24], [-7.64, 7.53, 22.23], [-9.04, 9.9, 22.18], [-7.67, 12.32, 22.11], [-3.53, 5.37, 22.23], [-4.96, 7.64, 22.28], [-6.4, 9.91, 22.24], [-5.09, 12.29, 22.23], [-0.87, 5.41, 22.23], [-2.27, 7.74, 22.24], [-3.72, 10.01, 22.23], [-2.29, 12.26, 22.11], [1.81, 5.2, 22.23], [0.44, 7.64, 22.11], [-0.96, 10.03, 22.18], [-6.62, 8.13, 19.21], [-4.56, 5.95, 19.21], [-3.71, 8.82, 19.21], [-2.48, 3.8, 19.22], [-1.65, 6.66, 19.21], [-0.82, 9.54, 19.24], [-5.77, 10.99, 19.21], [0.41, 4.53, 19.25], [1.22, 7.4, 19.22], [-8.69, 10.27, 19.24], [-2.89, 11.7, 19.22], [3.28, 5.26, 19.21], [5.36, 3.09, 19.24], [-4.96, 7.64, 20.31], [-2.95, 5.47, 20.34], [-2.09, 8.3, 20.35], [-0.82, 3.29, 20.44], [-0.05, 6.22, 20.44], [0.83, 9.04, 20.45], [-4.1, 10.46, 20.34], [2.1, 4.08, 20.44], [2.9, 6.97, 20.34], [-6.98, 9.79, 20.35], [-1.27, 11.22, 20.45], [-5.83, 4.81, 20.35], [-9.08, 11.95, 20.45], [-3.58, 8.39, 1.64], [0.46, 1.42, 1.68], [-0.9, 3.74, 1.69], [-2.27, 6.04, 1.67], [-0.94, 8.39, 1.67], [3.13, 1.43, 1.66], [1.78, 3.77, 1.69], [0.41, 6.07, 1.69], [1.75, 8.41, 1.66], [5.8, 1.42, 1.68], [4.46, 3.77, 1.67], [3.1, 6.11, 1.68], [4.46, 8.42, 1.65], [8.51, 1.4, 1.67], [7.15, 3.72, 1.66], [5.79, 6.06, 1.64], [-2.25, 7.62, 3.84], [1.78, 0.63, 3.85], [0.44, 2.96, 3.86], [-0.9, 5.3, 3.86], [0.44, 7.62, 3.85], [4.47, 0.64, 3.84], [3.13, 2.97, 3.84], [1.8, 5.3, 3.87], [3.14, 7.62, 3.86], [7.16, 0.63, 3.84], [5.82, 2.96, 3.84], [4.49, 5.3, 3.84], [-4.93, 7.62, 3.84], [-0.91, 0.63, 3.84], [-2.24, 2.96, 3.83], [-3.59, 5.29, 3.84], [-0.89, 6.84, 6.04], [-2.23, 9.15, 6.04], [1.79, 2.19, 6.01], [0.45, 4.52, 6.04], [1.79, 6.85, 6.05], [0.45, 9.15, 6.04], [4.47, 2.19, 6.0], [3.13, 4.52, 6.02], [4.48, 6.85, 6.03], [3.13, 9.18, 6.06], [7.17, 2.18, 6.04], [5.83, 4.5, 6.03], [-3.57, 6.82, 6.02], [-4.92, 9.16, 6.03], [-0.9, 2.18, 6.03], [-2.23, 4.5, 6.02], [0.52, 6.07, 8.23], [-0.88, 8.4, 8.28], [3.07, 1.37, 8.16], [1.82, 3.7, 8.2], [3.17, 6.05, 8.22], [1.8, 8.38, 8.27], [5.79, 1.41, 8.1], [4.49, 3.76, 8.17], [5.84, 6.05, 8.2], [4.47, 8.38, 8.23], [8.48, 1.42, 8.26], [7.2, 3.74, 8.23], [-2.2, 6.07, 8.2], [-3.59, 8.36, 8.2], [0.41, 1.37, 8.2], [-0.88, 3.75, 8.2], [1.96, 5.1, 10.44], [0.57, 7.51, 10.52], [-1.13, 9.63, 10.93], [3.18, 2.83, 10.35], [4.6, 5.21, 10.4], [3.18, 7.51, 10.43], [1.8, 9.88, 10.5], [6.18, 3.12, 10.59], [-3.46, 5.33, 10.4], [-4.92, 7.58, 10.37], [-6.35, 9.93, 10.43], [-2.03, 3.1, 10.5], [-0.73, 5.32, 10.4], [-2.25, 7.52, 10.34], [-3.7, 9.9, 10.41], [0.5, 2.92, 10.3], [-4.98, 7.65, 12.34], [-2.97, 5.48, 12.33], [-2.09, 8.38, 12.28], [-0.89, 3.31, 12.24], [-0.09, 6.26, 12.2], [0.82, 9.09, 12.25], [-4.11, 10.48, 12.29], [2.03, 4.13, 12.26], [2.88, 6.98, 12.31], [-7.0, 9.79, 12.3], [4.06, 1.9, 12.3], [4.9, 4.84, 12.32], [6.97, 2.64, 12.32], [-6.65, 8.14, 13.45], [-4.58, 5.97, 13.46], [-3.73, 8.84, 13.46], [-2.51, 3.82, 13.46], [-1.69, 6.69, 13.45], [-0.84, 9.56, 13.52], [-5.79, 11.0, 13.44], [0.36, 4.56, 13.4], [1.19, 7.41, 13.44], [2.05, 10.27, 13.44], [2.44, 2.42, 13.45], [3.24, 5.27, 13.44], [5.32, 3.11, 13.46], [-4.98, 7.64, 14.95], [-2.92, 5.48, 14.94], [-2.08, 8.36, 14.95], [-0.85, 3.35, 14.93], [-0.04, 6.21, 14.92], [0.8, 9.08, 14.94], [-4.14, 10.52, 14.93], [2.03, 4.08, 14.93], [2.85, 6.94, 14.94], [-7.05, 9.8, 14.93], [-1.26, 11.23, 14.95], [4.93, 4.77, 14.94], [-3.75, 2.62, 14.94], [-6.64, 8.12, 16.33], [-4.57, 5.97, 16.33], [-3.73, 8.84, 16.34], [-2.5, 3.82, 16.34], [-1.67, 6.68, 16.33], [-0.84, 9.55, 16.36], [-5.8, 10.99, 16.33], [0.39, 4.54, 16.33], [1.22, 7.4, 16.34], [2.05, 10.27, 16.34], [2.46, 2.4, 16.34], [3.28, 5.26, 16.33], [5.36, 3.11, 16.35], [-4.97, 7.64, 17.72], [-2.91, 5.47, 17.73], [-2.07, 8.35, 17.74], [-0.83, 3.34, 17.74], [-0.02, 6.2, 17.74], [0.81, 9.07, 17.76], [-4.13, 10.51, 17.73], [2.05, 4.07, 17.74], [2.87, 6.94, 17.73], [-7.04, 9.8, 17.73], [-1.25, 11.23, 17.76], [4.94, 4.77, 17.74], [-3.73, 2.62, 17.76], [5.12, 1.65, 9.91]]}, "run_times": ["search for forms and paths on the learned potential PET-MAD, 14 runs (108 to 188 atoms): 2 to 2,492 s each on 8 vCPUs (AMD EPYC, Intel Xeon).", "search for forms and paths on the learned potential PET-MAD (188 atoms): 6,328 s on 16 vCPUs (AMD EPYC).", "r²SCAN relaxations of forms, paths and saddles in the DFT code, 23 runs (187 to 188 atoms): 195 to 4,927 s each on 16 vCPUs (AMD EPYC, Intel Xeon).", "r²SCAN single point, with a search for lower electronic states, in the DFT code, 12 runs (187 to 188 atoms): 124 to 213 s each on one H100.", "PBEsol stresses of the perfect crystal, for its lattice, in the DFT code (1 atoms): 6 s on 16 vCPUs (AMD EPYC).", "PBEsol single point, with a search for lower electronic states, in the DFT code, 6 runs (108 to 188 atoms): 22 to 94 s each on one H100.", "RPBE stresses of the perfect crystal, for its lattice, in the DFT code (1 atoms): 5 s on 16 vCPUs (AMD EPYC).", "RPBE single point, with a search for lower electronic states, in the DFT code, 6 runs (108 to 188 atoms): 24 to 107 s each on one H100.", "r²SCAN relaxations of forms, paths and saddles in the DFT code, 4 runs (108 to 109 atoms): 280 to 502 s each on 8 vCPUs (AMD EPYC, AMD EPYC 9755, Intel Xeon).", "r²SCAN single point, with a search for lower electronic states, in the DFT code, 4 runs (108 to 109 atoms): 495 to 1,091 s each on 16 vCPUs (AMD EPYC, Intel Xeon, Intel Xeon 6975P-C).", "PBEsol single point, with a search for lower electronic states, in the DFT code, 3 runs (108 to 109 atoms): 155 to 272 s each on 16 vCPUs (AMD EPYC, Intel Xeon).", "RPBE single point, with a search for lower electronic states, in the DFT code, 3 runs (108 to 109 atoms): 250 to 737 s each on 16 vCPUs (AMD EPYC, AMD EPYC 9755, Intel Xeon).", "r²SCAN single point, with a search for lower electronic states, in the DFT code (108 atoms): 37 s on one H200."]}